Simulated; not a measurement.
{"series": "Thermal ALD from MoCp(CO)2(NO) and O3 and then H2", "what_changes": "the film or its face", "about": "These values are gathered from the members' own records, and the series may have further members that aren't given here. A pair of members is compared in the methods that have both. The methods disagree on it if two put it in opposite orders, each by more than any stated margin, and it's otherwise too close to tell if one is within that margin. Signs are counted likewise. A percentage is null where the mean size is within the margin. Agreement between methods doesn't show that they're right.", "quantities": [{"quantity": "the lowest temperature at which the film grows, limited or not, in K", "methods_and_checks": ["Our own mean-field simulations of thermal ALD on one face of the film, every 25 °C from 50 to 650 °C, with rate constants from plane-wave DFT: rev-vdW-DF2's structures and vibrations, and each functional's single points. Doses are 10 Pa of the precursor for 2 s and 100 Pa of each co-reactant for 10 s. optB88-vdW is close kin to rev-vdW-DF2, and RPBE has no dispersion, which can give a molecule a false barrier to landing. The model has only the film's own surface and buries free carbon only where a quantity says so, so it can miss the decomposition that ends a real window. It assumes that by-products never return, so that an uphill cycle can run, that a dose of Si or B limits itself, and that just one layer of a compound film can react in a cycle, and mixes freely. It also assumes that H and a co-reactant's own species don't crowd the precursor's, though in DFT's layers they do. Many windows rest on that, so a note gives rev-vdW-DF2's value with shared crowding where it differs. Each cycle has its own list of steps, whose choice can change a carbon-bearing precursor's growth hundreds of times, and decide whether there is any. A full layer can jam, since a step's products need their whole size in it, which can give a false lack of growth. Growth can be very sensitive to those sizes: making one residue 7% smaller cut one cycle's a hundredfold, and giving fragments that differ only in H their own sizes, in place of one, moved some onsets by over 200 K, in several functionals alike. Growth counts as the film's where it's near its composition, the precursor doesn't go on depositing with its residues, and no one foreign solid stays favoured, with over one atom a nm² of its foreign elements on the face, through all the doses (in unlimited growth, the precursor's) of the last cycle, or of most of the last ones where they swing. One usually is after some dose, so a real film may be impure. Growth doesn't count as self-limited where a longer dose of the precursor, or of a co-reactant with Al or Zn, was found to raise the deposit steeply, to several layers. All four functionals put every checked deposition from a halide, a carbonyl or RuO4 too far uphill, by about half of its enthalpy's mean size, so a lack of growth, or etching, may be false even where they agree. This model missed our pass mark against published processes (70% of each outcome right, and temperatures within 50 K, better than guessing their median and 75% in order). So did an earlier version, whose cases guided its changes. It ran at its own doses, on flat faces, and is fitted to no case, but wasn't built blind to any. Growth counted, self-limited or not, at any temperature that the paper tried, unless one foreign solid stayed favoured. The figures are rev-vdW-DF2's. Its new cases are too few for a pass. Of 6 processes that grew the metal, it grew it in 3, but all of those are just old cases with one more dose. In 6 that grew an oxide or a nitride, it grew no metal, but nothing else either. For 7 precursors, its temperatures of decomposition were a mean 219 K from the published ones (42% of the absolute temperature; +162 K with its sign), or 120 K (23%; +40 K) if their carbon can become graphite, against 85 K for guessing their median. Many of the published ones are only upper bounds, and one is disputed. On the old cases, which are no test of the changes, it grew the metal in 19 of the 24 that did (RPBE in 4, and rev-vdW-DF2 in 2 if every adsorbate crowds every other), and wrongly in 3 of the 11 that didn't. It was off by 78 K (16%; +58 K) in 18 lowest reported temperatures of growth, against 47 K for guessing, and by 267 K (50%; +255 K) in 8 of decomposition, or 126 K (24%; +37 K) with graphite, against 86 K. Temperatures outside 50 to 650 °C count as those ends, and without graphite 9 of the 15 precursors didn't decompose below 650 °C. Most of the processes that grew the metal burn the ligands of Ru, Rh or Ir, and none confirms the model's growth from a chloride, or of a silicide or an aluminide. The model also missed our pass mark on published processes for Co, Cu, Ni, Pt, W and four nitrides, with no silicide or aluminide among them. They were listed beforehand, but the model was then changed after runs on closely related cycles, and a few weren't calculated. In rev-vdW-DF2 it grew the metal in 13 of 15 that did (7 if every adsorbate crowds every other, and 4 in RPBE), though two of those were only a Cu precursor's own decomposition. The count stayed at 13 until more of nitrogen's steps were added, which made it 14, but that came after these results had been seen, so the gain is no test. It grew the metal in just 2 of 12 more that had been set aside as poorer tests. It grew a conducting nitride in 2 of 10 that did, and only from 450 °C. Of 28 that gave an oxide, another nitride or nothing, it wrongly grew the conductor in 11 (4 with that crowding), and nothing in 14. With O₂ or O₃ as the only co-reactant, all 12 processes of Co, Cu, Ni and W really gave oxides, but it gave the metal in 7. It was off by a mean 122 K (23% of the absolute temperature; +89 K with its sign) in 11 lowest reported temperatures of growth, most of all on the nitrides, against 79 K for guessing their median. In 11 temperatures of decomposition, many only bounds and none on Cu or Ni, it was off by 264 K (51%; +264 K), or 135 K (26%; +84 K) with graphite, against 66 K. Those figures count as 650 °C the 2 that didn't grow below that, and the 7 that didn't decompose (1 with graphite)."], "members": [{"member": "Mo(110)", "note": "With shared crowding, none. The cycles already deposit from 548 K in rev-vdW-DF2 (solid MoO2), 573 K in r²SCAN+rVV10 (solid MoO2) and 523 K in optB88-vdW (solid MoO2), and only the favouring of that solid keeps this from counting. How much of it would form wasn't calculated. At 350 °C, in most or all of the last cycles, rev-vdW-DF2 favours solid C after MoCp(CO)2(NO), by 0.64 eV an atom; and MoO2 after O3, by 1.69 eV an atom; and Mo2C after H2, by 0.09 eV an atom. The model keeps such atoms on top, for another dose to remove, so a real film may be less pure, or that solid. The precursor's carbon has no sink in the model's main runs, so any that stays shuts the face, and limits the growth by assumption. A lack of deposition by the precursor alone, or a window's upper end, is therefore no sign that it's stable. In the other limit, if its carbon can also become graphite with no barrier, which may be too easy, the precursor alone first goes on depositing at 575 °C in rev-vdW-DF2. Only bare C atoms and chains become graphite, so any other fragments can jam the face, and delay that by over 100 K. At 375 to 400 °C in rev-vdW-DF2; 400 °C in r²SCAN+rVV10; 250 and 375 °C in optB88-vdW; 300 °C in RPBE the cycles don't settle, but swing, and their mean is given. Such swings need the model's uniform layer, and may not be real. Near or below the simulated amounts of O*, DFT's layers rebuild the face or react, so their saturation is unsure, and a real face may go on reacting.", "rev-vdW-DF2": 573.0, "r²SCAN+rVV10": 598.0, "optB88-vdW": 598.0, "RPBE": 573.0}, {"member": "Mo(111)", "note": "With shared crowding, 898 K. The cycles already deposit from 548 K in rev-vdW-DF2 (solid MoO2), 573 K in r²SCAN+rVV10 (solid MoO2) and 548 K in optB88-vdW (solid MoO2), and only the favouring of that solid keeps this from counting. How much of it would form wasn't calculated. At 375 °C rev-vdW-DF2 favours solid C after MoCp(CO)2(NO), by 0.74 eV an atom; and MoO2 after O3, by 1.54 eV an atom. The model keeps such atoms on top, for another dose to remove, so a real film may be less pure, or that solid. As the precursor lands, a ligand already lets go of much of its hold on the metal, so its binding includes that, and its first barriers aren't those of the whole molecule. Whether a search finds such a form is partly chance, and can make similar precursors' binding differ by over 2 eV. The precursor's carbon has no sink in the model's main runs, so any that stays shuts the face, and limits the growth by assumption. A lack of deposition by the precursor alone, or a window's upper end, is therefore no sign that it's stable. In the other limit, if its carbon can also become graphite with no barrier, which may be too easy, the precursor alone first goes on depositing at 300 °C in rev-vdW-DF2. Only bare C atoms and chains become graphite, so any other fragments can jam the face, and delay that by over 100 K. MoO3 leaves as fast as its vapour pressure in the model allows at 625 to 650 °C in rev-vdW-DF2; 300 to 375 °C in RPBE. That rate is an upper bound, and the pressure can be several powers of ten off, so any etching, onset or end of growth there is unsure. At 325 °C in RPBE the cycles don't settle, but swing, and their mean is given. Such swings need the model's uniform layer, and may not be real. Up to 400 °C the film is etched as MoO3 in only some functionals (375 °C in RPBE), so that may be their error. At 375 °C that gas's vapour pressure is about 1e-15 Pa in rev-vdW-DF2, 1e-18 Pa in r²SCAN+rVV10, 1e-16 Pa in optB88-vdW and 1e-4 Pa in RPBE. Near or below the simulated amounts of O*, DFT's layers rebuild the face or react, so their saturation is unsure, and a real face may go on reacting.", "rev-vdW-DF2": 598.0, "r²SCAN+rVV10": 623.0, "optB88-vdW": 623.0, "RPBE": 598.0}, {"member": "Mo(321)", "note": "With shared crowding, 698 K. The cycles already deposit from 473 K in rev-vdW-DF2 (solid MoO2), 498 K in r²SCAN+rVV10 (solid MoO2), 473 K in optB88-vdW (solid MoO2) and 523 K in RPBE (solid Mo4O11), and only the favouring of that solid keeps this from counting. How much of it would form wasn't calculated. At 350 °C rev-vdW-DF2 favours solid C after MoCp(CO)2(NO), by 0.80 eV an atom; and MoO2 after O3, by 1.69 eV an atom; and MoO2 after H2, by 0.41 eV an atom. The model keeps such atoms on top, for another dose to remove, so a real film may be less pure, or that solid. In the model all sites are alike, and each fragment and top has the best place that was found, so on this face every site can act as the step's edge, and the terraces have no paths of their own. The precursor's carbon has no sink in the model's main runs, so any that stays shuts the face, and limits the growth by assumption. A lack of deposition by the precursor alone, or a window's upper end, is therefore no sign that it's stable. In the other limit, if its carbon can also become graphite with no barrier, which may be too easy, the precursor alone first goes on depositing at 525 °C in rev-vdW-DF2. Only bare C atoms and chains become graphite, so any other fragments can jam the face, and delay that by over 100 K. MoO3 leaves as fast as its vapour pressure in the model allows at 325 to 375 °C in RPBE. That rate is an upper bound, and the pressure can be several powers of ten off, so any etching, onset or end of growth there is unsure. At 175 °C in rev-vdW-DF2; 200 to 225 °C in r²SCAN+rVV10; 200 and 275 °C in optB88-vdW the cycles don't settle, but swing, and their mean is given. Such swings need the model's uniform layer, and may not be real. Up to 400 °C the film is etched as MoO3 in only some functionals (350 °C in RPBE), so that may be their error. At 350 °C that gas's vapour pressure is about 1e-16 Pa in rev-vdW-DF2, 1e-20 Pa in r²SCAN+rVV10, 1e-17 Pa in optB88-vdW and 1e-5 Pa in RPBE. Near or below the simulated amounts of C*, N* and O*, DFT's layers rebuild the face or react, so their saturation is unsure, and a real face may go on reacting.", "rev-vdW-DF2": 573.0, "r²SCAN+rVV10": 648.0, "optB88-vdW": 598.0, "RPBE": 598.0}], "agreement": {"margin": 25.0, "all methods but RPBE": {"on_each_member's_sign": {"agree": 3, "disagree": 0}, "on_each_pair's_order": {"agree": 0, "disagree": 0, "too_close_to_tell": 3}}, "all methods": {"on_each_member's_sign": {"agree": 3, "disagree": 0}, "on_each_pair's_order": {"agree": 0, "disagree": 0, "too_close_to_tell": 3}}, "r²SCAN+rVV10 against rev-vdW-DF2": {"on_each_member's_sign": {"agree": 3, "disagree": 0}, "on_each_pair's_order": {"agree": 0, "disagree": 0, "too_close_to_tell": 3}, "mean_difference": 41.7, "mean_absolute_difference_as_percent_of_the_mean_size": 7.2, "mean_absolute_difference_in_changes_between_members_as_percent_of_their_mean_size": null}, "optB88-vdW against rev-vdW-DF2": {"on_each_member's_sign": {"agree": 3, "disagree": 0}, "on_each_pair's_order": {"agree": 0, "disagree": 0, "too_close_to_tell": 3}, "mean_difference": 25.0, "mean_absolute_difference_as_percent_of_the_mean_size": 4.3, "mean_absolute_difference_in_changes_between_members_as_percent_of_their_mean_size": null}, "RPBE against rev-vdW-DF2": {"on_each_member's_sign": {"agree": 3, "disagree": 0}, "on_each_pair's_order": {"agree": 0, "disagree": 0, "too_close_to_tell": 3}, "mean_difference": 8.33, "mean_absolute_difference_as_percent_of_the_mean_size": 1.4, "mean_absolute_difference_in_changes_between_members_as_percent_of_their_mean_size": null}}}, {"quantity": "the lowest temperature at which one dose of the precursor by itself leaves a C atom a nm² in broken ligands, in K", "methods_and_checks": ["Our own mean-field simulations of thermal ALD on one face of the film, every 25 °C from 50 to 650 °C, with rate constants from plane-wave DFT: rev-vdW-DF2's structures and vibrations, and each functional's single points. Doses are 10 Pa of the precursor for 2 s and 100 Pa of each co-reactant for 10 s. optB88-vdW is close kin to rev-vdW-DF2, and RPBE has no dispersion, which can give a molecule a false barrier to landing. The model has only the film's own surface and buries free carbon only where a quantity says so, so it can miss the decomposition that ends a real window. It assumes that by-products never return, so that an uphill cycle can run, that a dose of Si or B limits itself, and that just one layer of a compound film can react in a cycle, and mixes freely. It also assumes that H and a co-reactant's own species don't crowd the precursor's, though in DFT's layers they do. Many windows rest on that, so a note gives rev-vdW-DF2's value with shared crowding where it differs. Each cycle has its own list of steps, whose choice can change a carbon-bearing precursor's growth hundreds of times, and decide whether there is any. A full layer can jam, since a step's products need their whole size in it, which can give a false lack of growth. Growth can be very sensitive to those sizes: making one residue 7% smaller cut one cycle's a hundredfold, and giving fragments that differ only in H their own sizes, in place of one, moved some onsets by over 200 K, in several functionals alike. Growth counts as the film's where it's near its composition, the precursor doesn't go on depositing with its residues, and no one foreign solid stays favoured, with over one atom a nm² of its foreign elements on the face, through all the doses (in unlimited growth, the precursor's) of the last cycle, or of most of the last ones where they swing. One usually is after some dose, so a real film may be impure. Growth doesn't count as self-limited where a longer dose of the precursor, or of a co-reactant with Al or Zn, was found to raise the deposit steeply, to several layers. All four functionals put every checked deposition from a halide, a carbonyl or RuO4 too far uphill, by about half of its enthalpy's mean size, so a lack of growth, or etching, may be false even where they agree. This model missed our pass mark against published processes (70% of each outcome right, and temperatures within 50 K, better than guessing their median and 75% in order). So did an earlier version, whose cases guided its changes. It ran at its own doses, on flat faces, and is fitted to no case, but wasn't built blind to any. Growth counted, self-limited or not, at any temperature that the paper tried, unless one foreign solid stayed favoured. The figures are rev-vdW-DF2's. Its new cases are too few for a pass. Of 6 processes that grew the metal, it grew it in 3, but all of those are just old cases with one more dose. In 6 that grew an oxide or a nitride, it grew no metal, but nothing else either. For 7 precursors, its temperatures of decomposition were a mean 219 K from the published ones (42% of the absolute temperature; +162 K with its sign), or 120 K (23%; +40 K) if their carbon can become graphite, against 85 K for guessing their median. Many of the published ones are only upper bounds, and one is disputed. On the old cases, which are no test of the changes, it grew the metal in 19 of the 24 that did (RPBE in 4, and rev-vdW-DF2 in 2 if every adsorbate crowds every other), and wrongly in 3 of the 11 that didn't. It was off by 78 K (16%; +58 K) in 18 lowest reported temperatures of growth, against 47 K for guessing, and by 267 K (50%; +255 K) in 8 of decomposition, or 126 K (24%; +37 K) with graphite, against 86 K. Temperatures outside 50 to 650 °C count as those ends, and without graphite 9 of the 15 precursors didn't decompose below 650 °C. Most of the processes that grew the metal burn the ligands of Ru, Rh or Ir, and none confirms the model's growth from a chloride, or of a silicide or an aluminide. The model also missed our pass mark on published processes for Co, Cu, Ni, Pt, W and four nitrides, with no silicide or aluminide among them. They were listed beforehand, but the model was then changed after runs on closely related cycles, and a few weren't calculated. In rev-vdW-DF2 it grew the metal in 13 of 15 that did (7 if every adsorbate crowds every other, and 4 in RPBE), though two of those were only a Cu precursor's own decomposition. The count stayed at 13 until more of nitrogen's steps were added, which made it 14, but that came after these results had been seen, so the gain is no test. It grew the metal in just 2 of 12 more that had been set aside as poorer tests. It grew a conducting nitride in 2 of 10 that did, and only from 450 °C. Of 28 that gave an oxide, another nitride or nothing, it wrongly grew the conductor in 11 (4 with that crowding), and nothing in 14. With O₂ or O₃ as the only co-reactant, all 12 processes of Co, Cu, Ni and W really gave oxides, but it gave the metal in 7. It was off by a mean 122 K (23% of the absolute temperature; +89 K with its sign) in 11 lowest reported temperatures of growth, most of all on the nitrides, against 79 K for guessing their median. In 11 temperatures of decomposition, many only bounds and none on Cu or Ni, it was off by 264 K (51%; +264 K), or 135 K (26%; +84 K) with graphite, against 66 K. Those figures count as 650 °C the 2 that didn't grow below that, and the 7 that didn't decompose (1 with graphite)."], "members": [{"member": "Mo(110)", "note": "With shared crowding, 698 K. The precursor's carbon has no sink in the model's main runs, so any that stays shuts the face, and limits the growth by assumption. A lack of deposition by the precursor alone, or a window's upper end, is therefore no sign that it's stable. In the other limit, if its carbon can also become graphite with no barrier, which may be too easy, the precursor alone first goes on depositing at 575 °C in rev-vdW-DF2. Only bare C atoms and chains become graphite, so any other fragments can jam the face, and delay that by over 100 K. Near or below the simulated amounts of O*, DFT's layers rebuild the face or react, so their saturation is unsure, and a real face may go on reacting.", "rev-vdW-DF2": 673.0, "r²SCAN+rVV10": 723.0, "optB88-vdW": 698.0, "RPBE": 648.0}, {"member": "Mo(111)", "note": "With shared crowding, 398 K. As the precursor lands, a ligand already lets go of much of its hold on the metal, so its binding includes that, and its first barriers aren't those of the whole molecule. Whether a search finds such a form is partly chance, and can make similar precursors' binding differ by over 2 eV. The precursor's carbon has no sink in the model's main runs, so any that stays shuts the face, and limits the growth by assumption. A lack of deposition by the precursor alone, or a window's upper end, is therefore no sign that it's stable. In the other limit, if its carbon can also become graphite with no barrier, which may be too easy, the precursor alone first goes on depositing at 300 °C in rev-vdW-DF2. Only bare C atoms and chains become graphite, so any other fragments can jam the face, and delay that by over 100 K. Near or below the simulated amounts of O*, DFT's layers rebuild the face or react, so their saturation is unsure, and a real face may go on reacting.", "rev-vdW-DF2": 373.0, "r²SCAN+rVV10": 398.0, "optB88-vdW": 398.0, "RPBE": 423.0}, {"member": "Mo(321)", "note": "Perhaps lower in rev-vdW-DF2, r²SCAN+rVV10 and optB88-vdW. In the model all sites are alike, and each fragment and top has the best place that was found, so on this face every site can act as the step's edge, and the terraces have no paths of their own. The precursor's carbon has no sink in the model's main runs, so any that stays shuts the face, and limits the growth by assumption. A lack of deposition by the precursor alone, or a window's upper end, is therefore no sign that it's stable. In the other limit, if its carbon can also become graphite with no barrier, which may be too easy, the precursor alone first goes on depositing at 525 °C in rev-vdW-DF2. Only bare C atoms and chains become graphite, so any other fragments can jam the face, and delay that by over 100 K. Near or below the simulated amounts of C*, N* and O*, DFT's layers rebuild the face or react, so their saturation is unsure, and a real face may go on reacting.", "rev-vdW-DF2": 323.0, "r²SCAN+rVV10": 323.0, "optB88-vdW": 323.0, "RPBE": 373.0}], "agreement": {"margin": 25.0, "all methods but RPBE": {"on_each_member's_sign": {"agree": 3, "disagree": 0}, "on_each_pair's_order": {"agree": 3, "disagree": 0}}, "all methods": {"on_each_member's_sign": {"agree": 3, "disagree": 0}, "on_each_pair's_order": {"agree": 3, "disagree": 0}}, "r²SCAN+rVV10 against rev-vdW-DF2": {"on_each_member's_sign": {"agree": 3, "disagree": 0}, "on_each_pair's_order": {"agree": 3, "disagree": 0}, "mean_difference": 25.0, "mean_absolute_difference_as_percent_of_the_mean_size": 5.5, "mean_absolute_difference_in_changes_between_members_as_percent_of_their_mean_size": 14.3}, "optB88-vdW against rev-vdW-DF2": {"on_each_member's_sign": {"agree": 3, "disagree": 0}, "on_each_pair's_order": {"agree": 3, "disagree": 0}, "mean_difference": 16.7, "mean_absolute_difference_as_percent_of_the_mean_size": 3.7, "mean_absolute_difference_in_changes_between_members_as_percent_of_their_mean_size": 7.1}, "RPBE against rev-vdW-DF2": {"on_each_member's_sign": {"agree": 3, "disagree": 0}, "on_each_pair's_order": {"agree": 3, "disagree": 0}, "mean_difference": 25.0, "mean_absolute_difference_as_percent_of_the_mean_size": 9.1, "mean_absolute_difference_in_changes_between_members_as_percent_of_their_mean_size": 21.4}}}, {"quantity": "the lowest temperature at which the precursor by itself goes on depositing if its carbon can also become graphite with no barrier, in K", "methods_and_checks": ["Our own mean-field simulations of thermal ALD on one face of the film, every 25 °C from 50 to 650 °C, with rate constants from plane-wave DFT: rev-vdW-DF2's structures and vibrations, and each functional's single points. Doses are 10 Pa of the precursor for 2 s and 100 Pa of each co-reactant for 10 s. optB88-vdW is close kin to rev-vdW-DF2, and RPBE has no dispersion, which can give a molecule a false barrier to landing. The model has only the film's own surface and buries free carbon only where a quantity says so, so it can miss the decomposition that ends a real window. It assumes that by-products never return, so that an uphill cycle can run, that a dose of Si or B limits itself, and that just one layer of a compound film can react in a cycle, and mixes freely. It also assumes that H and a co-reactant's own species don't crowd the precursor's, though in DFT's layers they do. Many windows rest on that, so a note gives rev-vdW-DF2's value with shared crowding where it differs. Each cycle has its own list of steps, whose choice can change a carbon-bearing precursor's growth hundreds of times, and decide whether there is any. A full layer can jam, since a step's products need their whole size in it, which can give a false lack of growth. Growth can be very sensitive to those sizes: making one residue 7% smaller cut one cycle's a hundredfold, and giving fragments that differ only in H their own sizes, in place of one, moved some onsets by over 200 K, in several functionals alike. Growth counts as the film's where it's near its composition, the precursor doesn't go on depositing with its residues, and no one foreign solid stays favoured, with over one atom a nm² of its foreign elements on the face, through all the doses (in unlimited growth, the precursor's) of the last cycle, or of most of the last ones where they swing. One usually is after some dose, so a real film may be impure. Growth doesn't count as self-limited where a longer dose of the precursor, or of a co-reactant with Al or Zn, was found to raise the deposit steeply, to several layers. All four functionals put every checked deposition from a halide, a carbonyl or RuO4 too far uphill, by about half of its enthalpy's mean size, so a lack of growth, or etching, may be false even where they agree. This model missed our pass mark against published processes (70% of each outcome right, and temperatures within 50 K, better than guessing their median and 75% in order). So did an earlier version, whose cases guided its changes. It ran at its own doses, on flat faces, and is fitted to no case, but wasn't built blind to any. Growth counted, self-limited or not, at any temperature that the paper tried, unless one foreign solid stayed favoured. The figures are rev-vdW-DF2's. Its new cases are too few for a pass. Of 6 processes that grew the metal, it grew it in 3, but all of those are just old cases with one more dose. In 6 that grew an oxide or a nitride, it grew no metal, but nothing else either. For 7 precursors, its temperatures of decomposition were a mean 219 K from the published ones (42% of the absolute temperature; +162 K with its sign), or 120 K (23%; +40 K) if their carbon can become graphite, against 85 K for guessing their median. Many of the published ones are only upper bounds, and one is disputed. On the old cases, which are no test of the changes, it grew the metal in 19 of the 24 that did (RPBE in 4, and rev-vdW-DF2 in 2 if every adsorbate crowds every other), and wrongly in 3 of the 11 that didn't. It was off by 78 K (16%; +58 K) in 18 lowest reported temperatures of growth, against 47 K for guessing, and by 267 K (50%; +255 K) in 8 of decomposition, or 126 K (24%; +37 K) with graphite, against 86 K. Temperatures outside 50 to 650 °C count as those ends, and without graphite 9 of the 15 precursors didn't decompose below 650 °C. Most of the processes that grew the metal burn the ligands of Ru, Rh or Ir, and none confirms the model's growth from a chloride, or of a silicide or an aluminide. The model also missed our pass mark on published processes for Co, Cu, Ni, Pt, W and four nitrides, with no silicide or aluminide among them. They were listed beforehand, but the model was then changed after runs on closely related cycles, and a few weren't calculated. In rev-vdW-DF2 it grew the metal in 13 of 15 that did (7 if every adsorbate crowds every other, and 4 in RPBE), though two of those were only a Cu precursor's own decomposition. The count stayed at 13 until more of nitrogen's steps were added, which made it 14, but that came after these results had been seen, so the gain is no test. It grew the metal in just 2 of 12 more that had been set aside as poorer tests. It grew a conducting nitride in 2 of 10 that did, and only from 450 °C. Of 28 that gave an oxide, another nitride or nothing, it wrongly grew the conductor in 11 (4 with that crowding), and nothing in 14. With O₂ or O₃ as the only co-reactant, all 12 processes of Co, Cu, Ni and W really gave oxides, but it gave the metal in 7. It was off by a mean 122 K (23% of the absolute temperature; +89 K with its sign) in 11 lowest reported temperatures of growth, most of all on the nitrides, against 79 K for guessing their median. In 11 temperatures of decomposition, many only bounds and none on Cu or Ni, it was off by 264 K (51%; +264 K), or 135 K (26%; +84 K) with graphite, against 66 K. Those figures count as 650 °C the 2 that didn't grow below that, and the 7 that didn't decompose (1 with graphite)."], "members": [{"member": "Mo(110)", "note": "The precursor's carbon has no sink in the model's main runs, so any that stays shuts the face, and limits the growth by assumption. A lack of deposition by the precursor alone, or a window's upper end, is therefore no sign that it's stable. In the other limit, if its carbon can also become graphite with no barrier, which may be too easy, the precursor alone first goes on depositing at 575 °C in rev-vdW-DF2. Only bare C atoms and chains become graphite, so any other fragments can jam the face, and delay that by over 100 K. Near or below the simulated amounts of O*, DFT's layers rebuild the face or react, so their saturation is unsure, and a real face may go on reacting.", "rev-vdW-DF2": 848.0, "r²SCAN+rVV10": 923.0, "optB88-vdW": 823.0, "RPBE": 873.0}, {"member": "Mo(111)", "note": "With shared crowding, 598 K. As the precursor lands, a ligand already lets go of much of its hold on the metal, so its binding includes that, and its first barriers aren't those of the whole molecule. Whether a search finds such a form is partly chance, and can make similar precursors' binding differ by over 2 eV. The precursor's carbon has no sink in the model's main runs, so any that stays shuts the face, and limits the growth by assumption. A lack of deposition by the precursor alone, or a window's upper end, is therefore no sign that it's stable. In the other limit, if its carbon can also become graphite with no barrier, which may be too easy, the precursor alone first goes on depositing at 300 °C in rev-vdW-DF2. Only bare C atoms and chains become graphite, so any other fragments can jam the face, and delay that by over 100 K. Near or below the simulated amounts of O*, DFT's layers rebuild the face or react, so their saturation is unsure, and a real face may go on reacting.", "rev-vdW-DF2": 573.0, "r²SCAN+rVV10": 598.0, "optB88-vdW": 498.0, "RPBE": 673.0}, {"member": "Mo(321)", "note": "In the model all sites are alike, and each fragment and top has the best place that was found, so on this face every site can act as the step's edge, and the terraces have no paths of their own. The precursor's carbon has no sink in the model's main runs, so any that stays shuts the face, and limits the growth by assumption. A lack of deposition by the precursor alone, or a window's upper end, is therefore no sign that it's stable. In the other limit, if its carbon can also become graphite with no barrier, which may be too easy, the precursor alone first goes on depositing at 525 °C in rev-vdW-DF2. Only bare C atoms and chains become graphite, so any other fragments can jam the face, and delay that by over 100 K. Near or below the simulated amounts of C*, N* and O*, DFT's layers rebuild the face or react, so their saturation is unsure, and a real face may go on reacting.", "rev-vdW-DF2": 798.0, "r²SCAN+rVV10": 873.0, "optB88-vdW": 798.0, "RPBE": 673.0}], "agreement": {"margin": 25.0, "all methods but RPBE": {"on_each_member's_sign": {"agree": 3, "disagree": 0}, "on_each_pair's_order": {"agree": 2, "disagree": 0, "too_close_to_tell": 1}}, "all methods": {"on_each_member's_sign": {"agree": 3, "disagree": 0}, "on_each_pair's_order": {"agree": 1, "disagree": 0, "too_close_to_tell": 2}}, "r²SCAN+rVV10 against rev-vdW-DF2": {"on_each_member's_sign": {"agree": 3, "disagree": 0}, "on_each_pair's_order": {"agree": 3, "disagree": 0}, "mean_difference": 58.3, "mean_absolute_difference_as_percent_of_the_mean_size": 7.9, "mean_absolute_difference_in_changes_between_members_as_percent_of_their_mean_size": 18.2}, "optB88-vdW against rev-vdW-DF2": {"on_each_member's_sign": {"agree": 3, "disagree": 0}, "on_each_pair's_order": {"agree": 2, "disagree": 0, "too_close_to_tell": 1}, "mean_difference": -33.3, "mean_absolute_difference_as_percent_of_the_mean_size": 4.5, "mean_absolute_difference_in_changes_between_members_as_percent_of_their_mean_size": 27.3}, "RPBE against rev-vdW-DF2": {"on_each_member's_sign": {"agree": 3, "disagree": 0}, "on_each_pair's_order": {"agree": 2, "disagree": 0, "too_close_to_tell": 1}, "mean_difference": 0.0, "mean_absolute_difference_as_percent_of_the_mean_size": 11.3, "mean_absolute_difference_in_changes_between_members_as_percent_of_their_mean_size": 81.8}}}, {"quantity": "the width of the film's window of self-limited growth up to 400 °C, in K (25 for each temperature in it)", "methods_and_checks": ["Our own mean-field simulations of thermal ALD on one face of the film, every 25 °C from 50 to 650 °C, with rate constants from plane-wave DFT: rev-vdW-DF2's structures and vibrations, and each functional's single points. Doses are 10 Pa of the precursor for 2 s and 100 Pa of each co-reactant for 10 s. optB88-vdW is close kin to rev-vdW-DF2, and RPBE has no dispersion, which can give a molecule a false barrier to landing. The model has only the film's own surface and buries free carbon only where a quantity says so, so it can miss the decomposition that ends a real window. It assumes that by-products never return, so that an uphill cycle can run, that a dose of Si or B limits itself, and that just one layer of a compound film can react in a cycle, and mixes freely. It also assumes that H and a co-reactant's own species don't crowd the precursor's, though in DFT's layers they do. Many windows rest on that, so a note gives rev-vdW-DF2's value with shared crowding where it differs. Each cycle has its own list of steps, whose choice can change a carbon-bearing precursor's growth hundreds of times, and decide whether there is any. A full layer can jam, since a step's products need their whole size in it, which can give a false lack of growth. Growth can be very sensitive to those sizes: making one residue 7% smaller cut one cycle's a hundredfold, and giving fragments that differ only in H their own sizes, in place of one, moved some onsets by over 200 K, in several functionals alike. Growth counts as the film's where it's near its composition, the precursor doesn't go on depositing with its residues, and no one foreign solid stays favoured, with over one atom a nm² of its foreign elements on the face, through all the doses (in unlimited growth, the precursor's) of the last cycle, or of most of the last ones where they swing. One usually is after some dose, so a real film may be impure. Growth doesn't count as self-limited where a longer dose of the precursor, or of a co-reactant with Al or Zn, was found to raise the deposit steeply, to several layers. All four functionals put every checked deposition from a halide, a carbonyl or RuO4 too far uphill, by about half of its enthalpy's mean size, so a lack of growth, or etching, may be false even where they agree. This model missed our pass mark against published processes (70% of each outcome right, and temperatures within 50 K, better than guessing their median and 75% in order). So did an earlier version, whose cases guided its changes. It ran at its own doses, on flat faces, and is fitted to no case, but wasn't built blind to any. Growth counted, self-limited or not, at any temperature that the paper tried, unless one foreign solid stayed favoured. The figures are rev-vdW-DF2's. Its new cases are too few for a pass. Of 6 processes that grew the metal, it grew it in 3, but all of those are just old cases with one more dose. In 6 that grew an oxide or a nitride, it grew no metal, but nothing else either. For 7 precursors, its temperatures of decomposition were a mean 219 K from the published ones (42% of the absolute temperature; +162 K with its sign), or 120 K (23%; +40 K) if their carbon can become graphite, against 85 K for guessing their median. Many of the published ones are only upper bounds, and one is disputed. On the old cases, which are no test of the changes, it grew the metal in 19 of the 24 that did (RPBE in 4, and rev-vdW-DF2 in 2 if every adsorbate crowds every other), and wrongly in 3 of the 11 that didn't. It was off by 78 K (16%; +58 K) in 18 lowest reported temperatures of growth, against 47 K for guessing, and by 267 K (50%; +255 K) in 8 of decomposition, or 126 K (24%; +37 K) with graphite, against 86 K. Temperatures outside 50 to 650 °C count as those ends, and without graphite 9 of the 15 precursors didn't decompose below 650 °C. Most of the processes that grew the metal burn the ligands of Ru, Rh or Ir, and none confirms the model's growth from a chloride, or of a silicide or an aluminide. The model also missed our pass mark on published processes for Co, Cu, Ni, Pt, W and four nitrides, with no silicide or aluminide among them. They were listed beforehand, but the model was then changed after runs on closely related cycles, and a few weren't calculated. In rev-vdW-DF2 it grew the metal in 13 of 15 that did (7 if every adsorbate crowds every other, and 4 in RPBE), though two of those were only a Cu precursor's own decomposition. The count stayed at 13 until more of nitrogen's steps were added, which made it 14, but that came after these results had been seen, so the gain is no test. It grew the metal in just 2 of 12 more that had been set aside as poorer tests. It grew a conducting nitride in 2 of 10 that did, and only from 450 °C. Of 28 that gave an oxide, another nitride or nothing, it wrongly grew the conductor in 11 (4 with that crowding), and nothing in 14. With O₂ or O₃ as the only co-reactant, all 12 processes of Co, Cu, Ni and W really gave oxides, but it gave the metal in 7. It was off by a mean 122 K (23% of the absolute temperature; +89 K with its sign) in 11 lowest reported temperatures of growth, most of all on the nitrides, against 79 K for guessing their median. In 11 temperatures of decomposition, many only bounds and none on Cu or Ni, it was off by 264 K (51%; +264 K), or 135 K (26%; +84 K) with graphite, against 66 K. Those figures count as 650 °C the 2 that didn't grow below that, and the 7 that didn't decompose (1 with graphite)."], "members": [{"member": "Mo(110)", "note": "With shared crowding, 0 K. At 350 °C, in most or all of the last cycles, rev-vdW-DF2 favours solid C after MoCp(CO)2(NO), by 0.64 eV an atom; and MoO2 after O3, by 1.69 eV an atom; and Mo2C after H2, by 0.09 eV an atom. The model keeps such atoms on top, for another dose to remove, so a real film may be less pure, or that solid. The precursor's carbon has no sink in the model's main runs, so any that stays shuts the face, and limits the growth by assumption. A lack of deposition by the precursor alone, or a window's upper end, is therefore no sign that it's stable. In the other limit, if its carbon can also become graphite with no barrier, which may be too easy, the precursor alone first goes on depositing at 575 °C in rev-vdW-DF2. Only bare C atoms and chains become graphite, so any other fragments can jam the face, and delay that by over 100 K. At 375 to 400 °C in rev-vdW-DF2; 400 °C in r²SCAN+rVV10; 250 and 375 °C in optB88-vdW; 300 °C in RPBE the cycles don't settle, but swing, and their mean is given. Such swings need the model's uniform layer, and may not be real. Near or below the simulated amounts of O*, DFT's layers rebuild the face or react, so their saturation is unsure, and a real face may go on reacting.", "rev-vdW-DF2": 125.0, "r²SCAN+rVV10": 100.0, "optB88-vdW": 100.0, "RPBE": 125.0}, {"member": "Mo(111)", "note": "With shared crowding, 0 K. The precursor's own deposition leaves 0 K of rev-vdW-DF2's window if its carbon can also become graphite with no barrier. At 375 °C rev-vdW-DF2 favours solid C after MoCp(CO)2(NO), by 0.74 eV an atom; and MoO2 after O3, by 1.54 eV an atom. The model keeps such atoms on top, for another dose to remove, so a real film may be less pure, or that solid. As the precursor lands, a ligand already lets go of much of its hold on the metal, so its binding includes that, and its first barriers aren't those of the whole molecule. Whether a search finds such a form is partly chance, and can make similar precursors' binding differ by over 2 eV. The precursor's carbon has no sink in the model's main runs, so any that stays shuts the face, and limits the growth by assumption. A lack of deposition by the precursor alone, or a window's upper end, is therefore no sign that it's stable. In the other limit, if its carbon can also become graphite with no barrier, which may be too easy, the precursor alone first goes on depositing at 300 °C in rev-vdW-DF2. Only bare C atoms and chains become graphite, so any other fragments can jam the face, and delay that by over 100 K. MoO3 leaves as fast as its vapour pressure in the model allows at 625 to 650 °C in rev-vdW-DF2; 300 to 375 °C in RPBE. That rate is an upper bound, and the pressure can be several powers of ten off, so any etching, onset or end of growth there is unsure. At 325 °C in RPBE the cycles don't settle, but swing, and their mean is given. Such swings need the model's uniform layer, and may not be real. Up to 400 °C the film is etched as MoO3 in only some functionals (375 °C in RPBE), so that may be their error. At 375 °C that gas's vapour pressure is about 1e-15 Pa in rev-vdW-DF2, 1e-18 Pa in r²SCAN+rVV10, 1e-16 Pa in optB88-vdW and 1e-4 Pa in RPBE. Near or below the simulated amounts of O*, DFT's layers rebuild the face or react, so their saturation is unsure, and a real face may go on reacting.", "rev-vdW-DF2": 100.0, "r²SCAN+rVV10": 75.0, "optB88-vdW": 75.0, "RPBE": 75.0}, {"member": "Mo(321)", "note": "With shared crowding, 0 K. At 350 °C rev-vdW-DF2 favours solid C after MoCp(CO)2(NO), by 0.80 eV an atom; and MoO2 after O3, by 1.69 eV an atom; and MoO2 after H2, by 0.41 eV an atom. The model keeps such atoms on top, for another dose to remove, so a real film may be less pure, or that solid. In the model all sites are alike, and each fragment and top has the best place that was found, so on this face every site can act as the step's edge, and the terraces have no paths of their own. The precursor's carbon has no sink in the model's main runs, so any that stays shuts the face, and limits the growth by assumption. A lack of deposition by the precursor alone, or a window's upper end, is therefore no sign that it's stable. In the other limit, if its carbon can also become graphite with no barrier, which may be too easy, the precursor alone first goes on depositing at 525 °C in rev-vdW-DF2. Only bare C atoms and chains become graphite, so any other fragments can jam the face, and delay that by over 100 K. MoO3 leaves as fast as its vapour pressure in the model allows at 325 to 375 °C in RPBE. That rate is an upper bound, and the pressure can be several powers of ten off, so any etching, onset or end of growth there is unsure. At 175 °C in rev-vdW-DF2; 200 to 225 °C in r²SCAN+rVV10; 200 and 275 °C in optB88-vdW the cycles don't settle, but swing, and their mean is given. Such swings need the model's uniform layer, and may not be real. Up to 400 °C the film is etched as MoO3 in only some functionals (350 °C in RPBE), so that may be their error. At 350 °C that gas's vapour pressure is about 1e-16 Pa in rev-vdW-DF2, 1e-20 Pa in r²SCAN+rVV10, 1e-17 Pa in optB88-vdW and 1e-5 Pa in RPBE. Near or below the simulated amounts of C*, N* and O*, DFT's layers rebuild the face or react, so their saturation is unsure, and a real face may go on reacting.", "rev-vdW-DF2": 125.0, "r²SCAN+rVV10": 50.0, "optB88-vdW": 100.0, "RPBE": 25.0}], "agreement": {"margin": 25.0, "all methods but RPBE": {"on_each_member's_sign": {"agree": 3, "disagree": 0}, "on_each_pair's_order": {"agree": 0, "disagree": 0, "too_close_to_tell": 3}}, "all methods": {"on_each_member's_sign": {"agree": 2, "disagree": 0, "too_close_to_tell": 1}, "on_each_pair's_order": {"agree": 0, "disagree": 0, "too_close_to_tell": 3}}, "r²SCAN+rVV10 against rev-vdW-DF2": {"on_each_member's_sign": {"agree": 3, "disagree": 0}, "on_each_pair's_order": {"agree": 0, "disagree": 0, "too_close_to_tell": 3}, "mean_difference": -41.7, "mean_absolute_difference_as_percent_of_the_mean_size": 35.7, "mean_absolute_difference_in_changes_between_members_as_percent_of_their_mean_size": null}, "optB88-vdW against rev-vdW-DF2": {"on_each_member's_sign": {"agree": 3, "disagree": 0}, "on_each_pair's_order": {"agree": 0, "disagree": 0, "too_close_to_tell": 3}, "mean_difference": -25.0, "mean_absolute_difference_as_percent_of_the_mean_size": 21.4, "mean_absolute_difference_in_changes_between_members_as_percent_of_their_mean_size": null}, "RPBE against rev-vdW-DF2": {"on_each_member's_sign": {"agree": 2, "disagree": 0, "too_close_to_tell": 1}, "on_each_pair's_order": {"agree": 0, "disagree": 0, "too_close_to_tell": 3}, "mean_difference": -41.7, "mean_absolute_difference_as_percent_of_the_mean_size": 35.7, "mean_absolute_difference_in_changes_between_members_as_percent_of_their_mean_size": null}}}]}